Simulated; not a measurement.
{"property": "nucleation of a metal on a surface: a small cluster, flat against heaped", "metal": "Mg", "atoms": 5, "substrate": "hydroxylated α-Al₂O₃(0001), with 15.3 bridging OH per nm²", "series": ["Mg clusters on hydroxylated α-Al₂O₃(0001), with 15.3 bridging OH per nm², by the number of atoms", "Clusters of 5 atoms on hydroxylated α-Al₂O₃(0001), with 15.3 bridging OH per nm², by the metal", "Clusters of 5 Mg atoms, by the substrate"], "slab": "The slab was cut from the bulk crystal, with 4 Al–O₃–Al layers, of which the lowest is held. Each outer Al was replaced by three H. Its back is bare and relaxed. Its cell has 154 atoms.", "method": "Plane-wave PAW DFT, with a dipole correction, a 2×2 k-mesh and 0.03 eV of Gaussian smearing, from which the energies are extrapolated to none. r²SCAN+rVV10 (cutoff 570 eV) chose the structures. PBEsol (510 eV) and rev-vdW-DF2 (510 eV) relaxed those again wherever they give a value, with no wider search. All are on r²SCAN+rVV10's lattice. In the DFT code each final energy had a search for lower electronic states with collinear spins, which doesn't try every magnetic order. There is no spin–orbit, zero-point or thermal term, and no vibrations were calculated. The free atom is in each method's lowest state, which needn't be the real atom's.", "search": "The learned potentials PET-MAD-S v1.6.0 and PET-OMat-S v1.0.0 (with D3) and a third one relaxed 502 random, grown and altered starts, and any that split or came within 4.3 Å of its periodic image was dropped. r²SCAN+rVV10 at 450 eV on a 1×1 k-mesh shifted off Γ began to relax 13 of their low structures, and went on with 4, of which 2 had the full settings. A potential also chose some of the relaxations' steps, but every structure here ends on DFT's own forces (at most 0.06 eV/Å, or 0.08 in the other relaxed methods).", "definitions": "A cluster is heaped if an atom sits on top of others, or stands over 1.2 Å above one and clearly further from the slab, so an upright one counts. Any other is called flat, and can be tilted, puckered or even three-dimensional. Either may be a saddle. One under which a bond of the slab has parted counts apart, as reacted. Reactions, alloying and defects weren't searched for. But for their difference, the energies are of the lower of flat and heaped, and a positive binding is a gain.", "known_errors": "This method missed our own marks against measurements. In r²SCAN+rVV10, dimers' binding on metals had a median error of 47% (0.09 eV; always guessing the measured median gives 34%), too strong in 6 of 14, with the right sign in 10 of 11 changes over 0.1 eV. Lone atoms' binding, nearly all on metals, had a median error of 26% (0.53 eV; always guessing the measured median gives 15%), too strong in 21 of 26, with the right sign in 48 of 62 changes over 0.1 eV. Whether the flat cluster of six is the lower gave the observed wetting in 50 of 59 pairs, and wrongly said 'wets' in 9 and 'does not wet' in 0, while guessing that metals alone are wetted gets 50. No nitride, silica or passivated face was among these. A search of twice the effort from another seed, on 25 random pairs of this sort, ended over 0.1 eV lower for 8 of 129 structures and as much higher for 1 (by at most 1.2 eV, or 11% of that one's binding against free atoms). It found 6 forms that the first hadn't, and missed 3. With a denser mesh (and a metal one layer thicker) or a wider sheet, the binding per atom of 12 clusters of four against free atoms moved by at most 0.09 eV (2%). Heaped less flat moved by at most 0.11 eV (10% of its mean size), but for one case whose new search missed the lowest heap, by 2.0 eV.", "doubts": ["Some of these results are doubtful; see the notes after them."], "energies_eV": {"binding per atom, against lone adatoms": {"r²SCAN+rVV10": 0.41, "PBEsol": 0.44, "rev-vdW-DF2": 0.26}, "binding of the last atom, against a lone adatom": {"r²SCAN+rVV10": 0.49, "PBEsol": 0.49, "rev-vdW-DF2": 0.35}, "energy per atom over the bulk metal": {"r²SCAN+rVV10": 0.88, "PBEsol": 0.86, "rev-vdW-DF2": 0.7}, "binding per atom, against free atoms": {"r²SCAN+rVV10": 0.94, "PBEsol": 0.85, "rev-vdW-DF2": 0.68}, "binding against two clusters, of 3 and 2 atoms": {"r²SCAN+rVV10": 1.3, "PBEsol": 1.18, "rev-vdW-DF2": 0.91}}, "agreement_on_the_sign": {"binding per atom, against lone adatoms": "all 3 methods agree"}, "forms_not_found": {"flat": "Of the flat structures that r²SCAN+rVV10 followed, 2 became heaped."}, "structures_in_r²SCAN+rVV10": {"surface_cell_ang": [[12.58, 0.0], [-6.29, 10.89]], "heaped": {"shape": "three-dimensional", "raised_atoms": 4, "distances_between_neighbours_ang": [2.84, 3.0, 3.01, 3.06, 3.08, 3.16, 3.19, 3.27, 3.42], "each_atom's_nearest_in_the_slab_ang": ["O 2.10, O 2.11, O 2.14", "H 2.88, H 2.90", "O 4.69", "H 3.38", "H 3.28"], "heights_over_the_clean_slab's_highest_atom_but_H_ang": [1.51, 3.32, 4.56, 3.96, 3.8], "largest_move_of_a_slab_atom_but_H_ang": 0.11, "bader_charge_e": 0.37, "atoms'_Hirshfeld_moments_muB": [0.0, 0.1, 0.0, 0.0, -0.2], "moment_of_the_cell_muB": 0.0, "highest_filled_and_lowest_empty_level_on_the_mesh_from_the_vacuum_eV": [-3.94, -2.8], "binding_within_the_cluster_lifted_off_and_frozen_eV": 2.03, "binding_of_that_frozen_cluster_to_the_slab_eV": 2.65, "distance_to_its_periodic_image_ang": 8.3, "atoms_from_its_middle_ang": ["Mg -0.05 0.50 -1.92", "Mg -2.15 -1.50 -0.11", "Mg -0.76 0.93 1.13", "Mg 0.86 -1.33 0.53", "Mg 2.11 1.40 0.37"], "nearest_slab_atoms_ang": ["O 1.29 0.09 -3.48", "O -1.21 -0.34 -3.46", "O -0.27 2.04 -3.40", "H -1.09 -1.31 -3.45", "H 2.07 0.68 -3.45", "H -1.06 2.59 -3.32", "Al -0.09 0.59 -4.78", "H -2.47 -3.02 -2.53", "H -3.71 -1.19 -2.53", "H 2.50 2.80 -2.56", "H 0.75 -2.71 -2.55"]}}, "lone_adatom": {"binding_against_the_free_atom_eV": {"r²SCAN+rVV10": 0.52, "PBEsol": 0.42, "rev-vdW-DF2": 0.41}, "in_r²SCAN+rVV10": {"each_atom's_nearest_in_the_slab_ang": ["O 2.13"], "heights_over_the_clean_slab's_highest_atom_but_H_ang": [2.14], "largest_move_of_a_slab_atom_but_H_ang": 0.06, "bader_charge_e": 0.2, "atoms'_Hirshfeld_moments_muB": [0.0], "moment_of_the_cell_muB": 0.0, "highest_filled_and_lowest_empty_level_on_the_mesh_from_the_vacuum_eV": [-3.97, -1.78]}}, "free_atom's_unpaired_electrons": {"r²SCAN+rVV10": 0.0, "PBEsol": 0.0, "rev-vdW-DF2": 0.0, "HSE06+D3(BJ)": 0.0}, "bulk_metal_cohesive_energy_eV": {"r²SCAN+rVV10": 1.82, "PBEsol": 1.72, "rev-vdW-DF2": 1.37}, "clean_slab_in_r²SCAN+rVV10": {"band_edges_from_the_vacuum_on_a_3x3_mesh_through_Gamma_eV": [-5.57, -0.57]}, "other_runs": "Those of the lone adatom, the clean slab and the other references are in this pair's record of two atoms, and each smaller cluster's in its own.", "notes_on_the_results": {"doubts": ["Under the heaped cluster of 4, a slab atom over 4.5 Å away moved by 1.4 Å, so its energy may include a change of the surface itself.", "The program questioned the state or energy of the lone adatom in HSE06+D3(BJ) (dispersion_reference_change)."]}, "run_times": ["relaxations with a learned potential, and not DFT, 4 runs (159 atoms): 2 to 31 s each on one shared H100.", "search for a cluster's structures on the learned potential PET-MAD-S v1.6.0 (159 atoms): 1,031 s on 8 vCPUs (Intel Xeon).", "search for a cluster's structures on the learned potential PET-OMat-S v1.0.0 (159 atoms): 1,424 s on 8 vCPUs (AMD EPYC).", "r²SCAN+rVV10 points of a first look at a cluster (first steps chosen on PET-MAD-S v1.6.0, corrected to them), in the DFT code, 5 runs (159 atoms): 22 to 35 s each on one H100.", "r²SCAN+rVV10 points of a first look at a cluster (first steps chosen on PET-OMat-S v1.0.0, corrected to them), in the DFT code, 5 runs (159 atoms): 21 to 31 s each on one H100.", "r²SCAN+rVV10 points of a first look at a cluster, in the DFT code, 3 runs (159 atoms): 15 to 20 s each on one H100.", "r²SCAN+rVV10 points that relax a cluster, in the DFT code, 2 runs (159 atoms): 13 to 19 s each on one H100.", "r²SCAN+rVV10 points that relax a cluster (first steps chosen on PET-OMat-S v1.0.0, corrected to them), in the DFT code, 2 runs (159 atoms): 91 to 96 s each on one H100.", "r²SCAN+rVV10 points that relax a cluster, with the search for lower states, in the DFT code, 2 runs (159 atoms): 49 to 51 s each on one H100.", "PBEsol points that relax a cluster, with the search for lower states, in the DFT code (159 atoms): 29 s on one H100.", "rev-vdW-DF2 points that relax a cluster, with the search for lower states, in the DFT code (159 atoms): 31 s on one H100.", "r²SCAN+rVV10 single points of a cluster lifted off its slab, with the search for lower states, in the DFT code (5 atoms): 15 s on one H100."]}